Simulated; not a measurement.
{"film": "amorphous In–Ga–Zn oxide (In:Ga:Zn = 5:1:6)", "defect": "an oxygen vacancy", "series": "Oxygen vacancies in amorphous In–Ga–Zn oxide (In:Ga:Zn = 5:1:6), from site to site", "method": "Plane-wave PAW DFT in our DFT code, at the one k-point (¼, ¼, ¼) and at the film's own fixed lattice. r²SCAN found the structures, with the middle of a smooth cutoff at 330 eV in the searches and then at 540 eV. HSE06, DD-PBE0 and HISS are single points at those structures, at 510 eV. DD-PBE0 has 1/ε∞ = 0.256 of exact exchange, by the film's calculated ε∞, and HISS is a double range-separated hybrid. An even number of electrons was relaxed without spin, and then tested for a lower magnetic state in r²SCAN, but in the hybrids only at saddles with a narrow gap. \"HSE06, relaxed\" is no single point, but has each structure converged again in HSE06. At each charge DFT relaxed starting structures about the site, and for a full shell that stayed there a learned potential proposed more. The lowest form at the site was taken, which needn't be the lowest in the cell. Where hops were searched, it then settled, step by step, into any lower minimum that it reaches with its electrons kept, either over less than 0.2 eV or, if that minimum is no hop away, by a way no higher than its lowest hop. Values are for the settled form unless they say otherwise. A vacancy lies at that O site of the perfect film which is left over when all O are matched to those by the least movement, so it can move while trapped electrons stay on some of the same metals. An ionised one often settles at another site, and its main level then includes that move. Annealing, which wasn't done, would let an ionised one find lower sites and the glass close up further about it, and so raise its levels. A hop moves an O or H by over 1.5 Å to another site, or changes what an H is bonded to. It keeps any trapped electrons at every minimum and saddle on its way, and in r²SCAN has a barrier back of at least 0.15 eV. Its barrier is r²SCAN's highest saddle over the start, with no zero-point energy or correction for images. Where it has several, those within 0.1 eV of that one were tested too, and some lower ones, as where its prefactor is large. Its rate adds the waiting time over any of them that lengthens the wait by a quarter or more in some method. An untested one may still be the slowest. A rate is along that one way, and counts no time in any minimum but the start. A hop's end may fall further. A single hop may be undone, so these aren't the activation energies of diffusion. Climbing-image nudged elastic bands (NEBs) ran towards the likeliest neighbouring minima. A saddle was sought at each hump, and any that converged was relaxed down both sides, until saddles, or NEBs with no hump, joined the two ends, or a few rounds had run. The lowest hops found are given, with each sort of end in turn. Rates are from harmonic transition-state theory with quantum modes and no thermal expansion, times Skodje and Truhlar's tunnelling factor for a parabolic barrier. A prefactor is one saddle's rate divided by exp(−barrier/kT), so it includes the zero-point energy, which the barrier leaves out. Every method's rate has r²SCAN's prefactor, in which any other mode within 15 cm⁻¹ of zero counts as 15. The modes are the whole cell's, at the lower cutoff. Structures and charges are r²SCAN's. In, Ga and Zn count as bonded to O within 2.65, 2.35 and 2.5 Å, and to H within 2.45, 2.2 and 2.25. A bond to O is broken or made if it passes that by 0.15 Å on both sides. Coordinates are in Å from the O, the vacant site, the H or the middle of two H.", "film's_making": "The film is modelled by 7 cubic, periodic and stoichiometric cells of 162 atoms, with no surface and no hydrogen of their own. A learned potential cooled each from a melt, at 10 K/ps from 1,900 to 700 K, at no pressure. 1 more of this film's cells was dropped for beginning to crystallise. r²SCAN relaxed the cells to zero pressure, though a cube keeps a shear stress of about 1 GPa, and aged them: it put a vacancy (neutral, and +2) or a proton at each O, or a hydride beside each metal atom, relaxed, undid that and relaxed again, and kept any form that was over 0.04 eV lower with no O–O or metal–metal bond. A wider search can still find lower ones. A sputtered or ALD film isn't made so, and its structure may differ.", "known_errors": "At 34 sites r²SCAN's search was repeated with twice the effort and another seed. Of their 50 lowest barriers, 37 stayed within 0.05 eV. The rest moved by a median of 24%, and three several-fold, mostly as the defect began in another form. At the full cutoff and with opposite finite differences, 12 hops' r²SCAN prefactors moved by 0.08 of a decade (root mean square; 20%), but the harmonic approximation itself wasn't tested. Converged again in cells eight times as large, in r²SCAN at the lower cutoff, 61 barriers moved by 0.10 eV (root mean square; 12% of their mean), and most where the defect rearranges the film widely. Nine more had saddles whose filled level lay over r²SCAN's conduction edge or within 0.3 eV of it, and at least four of those ionised. Even with their electrons kept at the defect, the nine fell by 25% on average (17% in HSE06 at those structures), and two by over 75%. At the same structures, 31 r²SCAN barriers differed in VASP by 0.05 eV (root mean square; 6%). Against the RPA at the same structures, 36 barriers of defects with H were on average 12% lower in r²SCAN, and 7 to 8% in HSE06 and DD-PBE0, while HISS's scattered by 12%. For 24 of bare vacancies, the root mean square difference was 5% in HSE06 and DD-PBE0, 10% in r²SCAN and 14% in HISS. ", "lab_check": "We found no measured barrier or rate that is known to be this defect's, so these values are unchecked. Models of films' anneals and transistors' drift that were built on like calculations have missed their tests against measurements.", "cell": {"atoms": "In30 Ga6 Zn36 O90", "side_Å": 12.78, "film's_density_g/cm³": 6.14}, "site": "cell 3, site 79 (In2Zn2), an O that was chosen at random, apart from its cell's others", "charges": [{"charge": "+2", "start": {"vacant_O_site_in_the_perfect_film": {"its_metals_(and_how_many_O_each_has)": "Zn at 1.99 Å (4 O), Zn at 1.99 Å (4 O), In at 2.12 Å (4 O), In at 2.19 Å (5 O)", "Bader_charge_e": -1.28, "electron's_potential_energy_over_the_mean_at_O_eV": -0.07}}, "search": "11 relaxations at neighbouring places, 30 NEBs and 33 saddles", "hops": [{"hop": "the vacancy moves", "saddles_on_the_way": 1, "film's_change": {"furthest_move": "O by 1.56 Å", "move_over_0.5_Å": "3 O and 1 In", "bonds_broken": "1 In–O and 2 Zn–O", "bonds_made": "2 In–O and 3 Zn–O"}, "saddle": {"its_unstable_mode_moves_most": "O", "moving_O's_metals": "Zn at 1.92 Å (4 O), In at 2.11 Å (4 O), In at 2.55 Å (5 O)", "atoms_within_3.5_Å_of_the_moving_O_xyz": "O 0.00 0.00 0.00; Zn 0.59 -1.18 1.40; In 1.23 0.70 -1.57; In -0.48 2.48 0.36; Zn -1.44 -1.89 -1.00; O -2.51 -0.26 -1.29; Ga -2.98 0.37 0.44; O 0.98 2.65 -1.13; O 2.41 -0.71 1.95; Zn 1.74 1.01 2.51; O -2.48 2.09 0.57; Zn -1.93 1.03 -2.60; O 0.51 2.56 2.18; O -0.58 -1.42 3.05; O 0.46 -3.00 -1.60; O -0.14 0.84 -3.37", "imaginary_wavenumber_cm⁻¹": 105}, "end": {"metals_about_the_emptied_site": "Zn3"}, "end_over_the_start_eV": {"r²SCAN": 0.03, "HSE06": 0.13, "DD-PBE0": 0.13, "HISS": 0.22, "HSE06, relaxed": 0.11}, "barrier_eV": {"r²SCAN": 0.23, "HSE06": 0.32, "DD-PBE0": 0.32, "HISS": 0.48, "HSE06, relaxed": 0.32}, "barrier's_range_across_methods": {"eV": 0.24, "percent_of_their_mean": 73}, "zero-point_change_eV": -0.06, "rates": {"100 °C": {"prefactor_THz": 91.0, "log10_of_the_rate_per_second": {"r²SCAN": 10.8, "HSE06": 9.7, "DD-PBE0": 9.6, "HISS": 7.5, "HSE06, relaxed": 9.6}, "range_in_decades": 3.3}, "250 °C": {"prefactor_THz": 75.0, "log10_of_the_rate_per_second": {"r²SCAN": 11.6, "HSE06": 10.8, "DD-PBE0": 10.8, "HISS": 9.3, "HSE06, relaxed": 10.8}, "range_in_decades": 2.4}, "400 °C": {"prefactor_THz": 69.0, "log10_of_the_rate_per_second": {"r²SCAN": 12.1, "HSE06": 11.5, "DD-PBE0": 11.4, "HISS": 10.3, "HSE06, relaxed": 11.4}, "range_in_decades": 1.8}}}, {"hop": "the vacancy moves", "saddles_on_the_way": 3, "at_the_highest": "a rearrangement on the way", "film's_change": {"furthest_move": "O by 1.62 Å", "move_over_0.5_Å": "8 O, 4 Zn, 3 In and 1 Ga", "bonds_broken": "3 In–O and 4 Zn–O", "bonds_made": "6 In–O and 6 Zn–O"}, "saddle": {"its_unstable_mode_moves_most": "O", "moving_O's_metals": "Zn at 1.89 Å (4 O), Zn at 1.93 Å (4 O), Zn at 2.23 Å (4 O), In at 2.64 Å (5 O)", "atoms_within_3.5_Å_of_the_moving_O_xyz": "O 0.00 0.00 0.00; Zn 0.48 0.11 1.83; Zn -1.86 -0.25 -0.47; Zn -0.16 -2.18 0.44; In 1.30 2.03 -1.07; O 0.67 -2.53 -1.27; O 0.85 -1.99 2.09; O -2.75 1.46 -0.68; O -0.08 3.20 -0.29; O -1.95 -1.59 -2.03; In 2.25 -1.20 -2.03; O 2.15 0.82 2.40; O -3.03 -0.83 1.20; O 2.68 0.85 -1.88; O 3.23 -1.15 -0.13", "imaginary_wavenumber_cm⁻¹": 77}, "end": {"metals_about_the_emptied_site": "In2Zn"}, "end_over_the_start_eV": {"r²SCAN": 0.28, "HSE06": 0.29, "DD-PBE0": 0.29, "HISS": 0.35, "HSE06, relaxed": 0.29}, "barrier_eV": {"r²SCAN": 0.47, "HSE06": 0.5, "DD-PBE0": 0.5, "HISS": 0.56, "HSE06, relaxed": 0.52}, "barrier's_range_across_methods": {"eV": 0.09, "percent_of_their_mean": 18}, "zero-point_change_eV": -0.03, "other_saddles_that_slow_it": [{"over_r²SCAN's_highest_eV": {"r²SCAN": -0.04, "HSE06": 0.02, "DD-PBE0": 0.02, "HISS": 0.11}, "imaginary_wavenumber_cm⁻¹": 88, "zero-point_change_eV": -0.06, "prefactor_THz": {"100 °C": 55.0, "250 °C": 47.0, "400 °C": 43.0}}], "rates": {"100 °C": {"prefactor_THz": 12.0, "log10_of_the_rate_per_second": {"r²SCAN": 6.7, "HSE06": 6.1, "DD-PBE0": 6.1, "HISS": 4.6, "HSE06, relaxed": 6.0}, "range_in_decades": 2.1}, "250 °C": {"prefactor_THz": 11.0, "log10_of_the_rate_per_second": {"r²SCAN": 8.5, "HSE06": 8.1, "DD-PBE0": 8.1, "HISS": 7.0, "HSE06, relaxed": 8.0}, "range_in_decades": 1.4}, "400 °C": {"prefactor_THz": 11.0, "log10_of_the_rate_per_second": {"r²SCAN": 9.5, "HSE06": 9.1, "DD-PBE0": 9.1, "HISS": 8.4, "HSE06, relaxed": 9.1}, "range_in_decades": 1.1}}, "notes": ["Its rates count the other saddle given too, while the barrier and the prefactor beside them are those of r²SCAN's highest alone. A height over it is from single points at both saddles, as the search left them, with spin tested only at a narrow gap. Relaxed HSE06 takes HSE06's."]}, {"hop": "the vacancy moves", "saddles_on_the_way": 4, "at_the_highest": "a rearrangement on the way", "film's_change": {"furthest_move": "O by 2.46 Å", "move_over_0.5_Å": "9 O, 2 In and 3 Zn", "bonds_broken": "5 In–O and 4 Zn–O", "bonds_made": "7 In–O and 5 Zn–O"}, "saddle": {"its_unstable_mode_moves_most": "O", "moving_O's_metals": "In at 2.09 Å (5 O), In at 2.10 Å (4 O), Zn at 2.31 Å (4 O), Zn at 2.38 Å (4 O)", "atoms_within_3.5_Å_of_the_moving_O_xyz": "O 0.00 0.00 0.00; In -0.94 0.31 1.84; In 1.16 -1.72 0.35; Zn -1.95 -0.93 -0.82; Zn 0.97 1.91 -1.04; O 0.34 -1.71 2.27; O -0.72 1.96 -1.95; O -1.07 -1.38 -2.43; O -1.75 2.22 1.38; Zn -2.27 2.14 -0.49; Zn -0.77 0.38 -3.13; O -3.20 0.53 -0.83; O 3.14 -0.94 0.73; O 1.54 -2.73 -1.35", "imaginary_wavenumber_cm⁻¹": 78}, "end": {"metals_about_the_emptied_site": "InZn2"}, "end_over_the_start_eV": {"r²SCAN": 0.4, "HSE06": 0.43, "DD-PBE0": 0.44, "HISS": 0.51, "HSE06, relaxed": 0.44}, "barrier_eV": {"r²SCAN": 0.65, "HSE06": 0.69, "DD-PBE0": 0.7, "HISS": 0.82, "HSE06, relaxed": 0.7}, "barrier's_range_across_methods": {"eV": 0.17, "percent_of_their_mean": 24}, "zero-point_change_eV": -0.04, "other_saddles_that_slow_it": [{"over_r²SCAN's_highest_eV": {"r²SCAN": 0.0, "HSE06": -0.02, "DD-PBE0": -0.03, "HISS": -0.12}, "imaginary_wavenumber_cm⁻¹": 65, "zero-point_change_eV": -0.03, "prefactor_THz": {"100 °C": 37.0, "250 °C": 36.0, "400 °C": 36.0}}], "rates": {"100 °C": {"prefactor_THz": 22.0, "log10_of_the_rate_per_second": {"r²SCAN": 4.4, "HSE06": 3.9, "DD-PBE0": 3.8, "HISS": 2.3, "HSE06, relaxed": 3.8}, "range_in_decades": 2.1}, "250 °C": {"prefactor_THz": 20.0, "log10_of_the_rate_per_second": {"r²SCAN": 6.9, "HSE06": 6.5, "DD-PBE0": 6.4, "HISS": 5.4, "HSE06, relaxed": 6.5}, "range_in_decades": 1.5}, "400 °C": {"prefactor_THz": 19.0, "log10_of_the_rate_per_second": {"r²SCAN": 8.3, "HSE06": 8.0, "DD-PBE0": 7.9, "HISS": 7.1, "HSE06, relaxed": 7.9}, "range_in_decades": 1.1}}, "notes": ["Its rates count the other saddle given too, while the barrier and the prefactor beside them are those of r²SCAN's highest alone. A height over it is from single points at both saddles, as the search left them, with spin tested only at a narrow gap. Relaxed HSE06 takes HSE06's."]}]}, {"charge": "0", "start": {"vacant_O_site_in_the_perfect_film": {"its_metals_(and_how_many_O_each_has)": "Zn at 1.99 Å (4 O), Zn at 1.99 Å (4 O), In at 2.12 Å (4 O), In at 2.19 Å (5 O)", "Bader_charge_e": -1.28, "electron's_potential_energy_over_the_mean_at_O_eV": -0.07}, "trapped_electrons": {"of_the_highest_filled_level": "In with 3 O has 17% (and gains 0.65 e), Zn with 3 O has 10% (and gains 0.28 e)", "closest_of_those_metals": "In–Zn at 2.83 Å, against 3.42 in the perfect film"}}, "search": "12 relaxations at neighbouring places, 19 NEBs and 20 saddles", "ionising": "It can give electrons to the conduction band. In r²SCAN the lowest such way found has its top 0.11 eV over the start. That is only an upper bound, and has no rate, since the band lies well over its true edge at this k-point.", "hops": "None with a converged saddle and its electrons trapped all the way was found within about 3.5 eV, which doesn't show that there is none."}], "note_on_the_runs": "A run of rough relaxations has up to four, with the time of all and the steps of the longest.", "run_times": ["rough r²SCAN relaxations of a search, in our DFT code, 6 runs (161 atoms): 291 to 458 s each on 8 vCPUs (AMD EPYC).", "rough r²SCAN bands, with their saddles and descents, in our DFT code, 49 runs (161 atoms): 99 to 1,760 s each on 8 vCPUs (AMD EPYC).", "r²SCAN saddle search and single point, in our DFT code, 4 runs (161 atoms): 284 to 340 s each on 8 vCPUs (AMD EPYC).", "single points in HSE06, DD-PBE0, HISS, with the search for lower states, in our DFT code, 6 runs (161 atoms): 35 to 62 s each on one H200.", "HSE06 saddle search and single point, in our DFT code, 3 runs (161 atoms): 25 to 28 s each on one H200.", "r²SCAN relaxation and single point, in our DFT code, 3 runs (161 atoms): 221 to 308 s each on 8 vCPUs (AMD EPYC).", "HSE06 relaxation and single point, in our DFT code, 3 runs (161 atoms): 19 to 26 s each on one H200.", "the whole cell's rough r²SCAN force constants, by finite differences, in our DFT code, 4 runs (161 atoms): 157 to 180 s each on one H200.", "the whole cell's rough r²SCAN force constants, by finite differences, in our DFT code, 2 runs (161 atoms): 180 to 191 s each on one H100.", "single points in r²SCAN, HSE06, DD-PBE0, HISS, with the search for lower states, in our DFT code, 4 runs (161 atoms): 39 to 64 s each on one H100."]}